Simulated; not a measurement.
{"material": "Pnma BiCuS₂(001) on F-43m GaSb(100)", "family": "junctions of semiconductors and insulators", "design": {"substrate": "GaSb", "film": "BiCuS2", "fit": 1}, "method": "One abrupt interface between two stoichiometric slabs in vacuum, at 0 K, with the film strained to the substrate. Indices are on the axes of each space group's standard setting. Each crystal was relaxed beforehand in r²SCAN+rVV10 in VASP. The learned potential PET-MAD ranked its faces and endings, and with D3 chose the arrangement, and but for magnetic metals and some other magnets set the film's thinning and inner displacements and each slab's far face, which DFT holds as they are. r²SCAN+rVV10 in our DFT code (PAW, 480 eV, dipole correction) relaxed up to 6 Å on each side of the interface, and the same atoms of each slab alone, for up to three pairs of endings. The values are those of the pair with the highest work of separation less the cost of its two cuts, which is the potential's less what the bare slabs gain in DFT. Band edges are those of the unstrained bulk crystals in HSE06, plus any spin–orbit shift, lined up by the atoms' potentials in each slab's middle, and followed to the interface along any field there. The spin–orbit shifts of BiCuS₂ are HSE06's own, on that build. They're how far the whole zone's edges move, against the mean potential, when the coupling is turned on. The spin–orbit shifts of GaSb are from r²SCAN in VASP.", "check_against_measurements": {"summary": "The valence offsets were compared with published measurements on 103 pairs, whatever face was measured, and the conduction offsets on 40, many of them derived from measured gaps. They were 0.91 and 0.93 eV off (root mean square). Half of the valence offsets were within 0.38 eV, but 19 missed by over 1 eV, and the worst by 3.9 eV. Sorted afterwards, those with a face that is said to be made neutral by a partly filled plane, or with a warning of a field, did no better than predicting no change, and those with a gap of over 6 eV were about 1.2 eV off. The work and the dipole are unchecked. About a fifth of the library was added after this comparison: most of its magnets, ordered alloys and semimetals, every crystal of over 24 atoms, and those with Pr, Nd or a noble gas.", "properties": {"valence offset": {"bar": "missed, with a mean error in a change of 0.92 eV, against a bar of 0.35 and 1.76 for predicting no change", "least_change_taken_as_resolved": "0.95 eV"}, "conduction offset": {"bar": "missed, with a mean error in a change of 0.70 eV, against a bar of 0.35 and 1.42 for predicting no change", "least_change_taken_as_resolved": "0.95 eV"}}}, "known_limit": "Our DFT code often warns that a k-mesh, which is shifted off Γ, lacks the crystal's symmetry. For 107 bulk crystals with that warning, the HSE06 gaps were within 0.1 eV of VASP's. Its effect on the slabs is untested.", "warnings": ["Nothing tests how far the two crystals would react in time, or whether this interface could be grown. Other faces, endings or oxygen contents can give very different values."], "caution": "Some of these results are doubtful; see the notes after them.", "substrate": {"formula": "GaSb", "space_group": "F-43m", "lattice_lengths_A": [6.11, 6.11, 6.11], "face": "(100)", "cells_in_the_ending": 2, "outer_planes_before_relaxing": "Ga, Sb₂ at 1.5 Å", "on_the_relaxed_bare_face": "each element's outermost atom lies at a depth of 0.0 Å for Ga and 0.1 Å for Sb", "hse06_gap_eV": 0.61, "r2scan_rvv10_gap_without_spin_orbit_coupling_eV": 0.49, "spin_orbit_coupling_included": true, "bare_ionisation_energy_eV": 4.34, "bare_electron_affinity_eV": 3.72}, "film": {"formula": "BiCuS2", "space_group": "Pnma", "lattice_lengths_A": [6.179, 3.892, 14.384], "face": "(001)", "cells_in_the_ending": 1, "outer_planes_before_relaxing": "CuS, S at 1.2 Å, Bi at 1.7 Å", "on_the_relaxed_bare_face": "each element's outermost atom lies at a depth of 0.0 Å for S, 0.7 Å for Cu and 1.6 Å for Bi", "note": "The lattice lengths are the unstrained crystal's, and the bare levels the strained film's.", "hse06_gap_eV": 1.08, "r2scan_rvv10_gap_without_spin_orbit_coupling_eV": 0.73, "spin_orbit_coupling_included": true, "bare_ionisation_energy_eV": 6.05, "bare_electron_affinity_eV": 4.97}, "fit": "3 cells of BiCuS₂(001) on 4 of GaSb(100), with [100] along [001], in 74.7 Å² and 160 atoms; the film is strained by +4.7% and −1.1% in the plane and −2.3% along its normal", "values": {"valence_offset_eV": null, "conduction_offset_eV": null, "work_of_separation_J_per_m2": 0.53, "shortest_distance_across_A": 2.37, "interface_dipole_eV": null, "alignment": null}, "standard_errors": {}, "definitions": {"valence_offset_eV": "The film's valence edge less the substrate's.", "conduction_offset_eV": "The film's conduction edge less the substrate's.", "work_of_separation_J_per_m2": "The energy to part the interface into two relaxed slabs, with the film still strained.", "shortest_distance_across_A": "The shortest distance between an atom of the substrate and one of the film.", "interface_dipole_eV": "How far joining raises the film's levels against the substrate's, from where a common vacuum level puts them."}, "search": ["the learned potential PET-MAD, with D3's dispersion, relaxed 32 placings of 2 pairs of endings, and has a work of separation of 0.55 J/m² for this one", "GaSb(100) is made neutral by a partly filled outer plane, and ends, before relaxing and in 2 cells of its face, in Ga, Sb₂ at 1.5 Å", "BiCuS₂ ends, before relaxing and in one cell of its face, in CuS, S at 1.2 Å, Bi at 1.7 Å"], "other_endings": null, "bonding": "shortest distance across 2.37 Å (S–Ga, the film's atom first); contacts within 1.17 times their covalent radii and 0.7 Å of both atoms' shortest: S–Ga 4.0 per nm² at 2.37–2.48 Å, Cu–Ga 1.3 per nm² at 2.50 Å, Cu–Sb 4.0 per nm² at 2.52–2.69 Å, Bi–Sb 1.3 per nm² at 3.27 Å", "structure": {"cell_A": [[4.32, 4.32, 0.0], [-8.64, 8.64, 0.0], [0.0, 0.0, 64.0]], "symbols": "Ga Sb Sb Ga Ga Sb Sb Ga Ga Sb Sb Ga Ga Sb Sb Ga Ga Sb Sb Ga Ga Sb Sb Ga Ga Sb Sb Ga Ga Sb Sb Ga Ga Sb Sb Ga Ga Sb Sb Ga Ga Sb Sb Ga Ga Sb Sb Ga Ga Sb Sb Ga Ga Sb Sb Ga Ga Sb Sb Ga Ga Sb Sb Ga S Cu S Bi Bi S Cu S S Cu S Bi Bi S Cu S S Cu S Bi Bi S Cu S S Cu S Bi Bi S Cu S S Cu S Bi Bi S Cu S S Cu S Bi Bi S Cu S S Cu S Bi Bi S Cu S S Cu S Bi Bi S Cu S S Cu S Bi Bi S Cu S S Cu S Bi Bi S Cu S S Cu S Bi Bi S Cu S S Cu S Bi Bi S Cu S", "substrate_atoms": 64, "positions_from_the_learned_potential_A": [[-4.31, 4.32, 6.74], [1.84, 4.32, 6.86], [-1.82, 4.32, 6.86], [-2.16, 6.48, 8.47], [2.16, 6.48, 8.47], [0.0, 2.15, 10.04], [-0.0, 6.49, 10.04], [-0.0, 0.0, 11.56], [-0.0, 4.32, 11.56], [2.16, 4.32, 13.09], [-2.16, 4.32, 13.09], [2.16, 2.16, 14.61], [2.16, 6.48, 14.61], [-0.0, 2.16, 16.14], [-0.0, 6.48, 16.14], [-4.32, 4.32, 17.67], [0.0, 4.32, 17.67], [2.16, 4.32, 19.2], [-2.16, 4.32, 19.2], [2.16, 2.16, 20.72], [-2.16, 2.16, 20.72], [0.0, 2.16, 22.25], [-0.0, 6.48, 22.25], [-4.32, 4.32, 23.78], [0.0, 4.32, 23.78], [2.15, 4.34, 25.24], [-2.17, 4.34, 25.33], [-2.13, 6.47, 26.96], [2.16, 6.46, 26.82], [0.06, 1.92, 28.25], [0.07, 6.61, 28.45], [0.2, 4.17, 29.5], [-8.63, 8.64, 6.74], [-2.48, 8.64, 6.86], [-6.14, 8.64, 6.86], [2.16, 2.16, 8.47], [-2.16, 10.8, 8.47], [-4.32, 6.47, 10.04], [-4.32, 10.81, 10.04], [-4.32, 4.32, 11.56], [-4.32, 8.64, 11.56], [-2.16, 8.64, 13.09], [-6.48, 8.64, 13.09], [-2.16, 6.48, 14.61], [-2.16, 10.8, 14.61], [-4.32, 6.48, 16.14], [-4.32, 10.8, 16.14], [0.0, 0.0, 17.67], [-4.32, 8.64, 17.67], [-2.16, 8.64, 19.2], [-6.48, 8.64, 19.2], [-2.16, 6.48, 20.72], [-6.48, 6.48, 20.72], [-4.32, 6.48, 22.25], [-4.32, 10.8, 22.25], [0.0, 0.0, 23.78], [-4.32, 8.64, 23.78], [-2.17, 8.62, 25.35], [-6.45, 8.61, 25.29], [2.16, 2.18, 26.72], [-6.41, 6.47, 26.88], [-4.37, 6.2, 28.61], [-4.37, 11.13, 28.23], [-4.34, 8.77, 29.3], [-2.7, 4.86, 57.26], [-1.2, 6.36, 56.58], [-1.99, 8.44, 56.19], [-4.54, 5.9, 55.64], [-1.06, 6.48, 53.69], [-3.62, 3.93, 53.19], [-4.62, 5.82, 52.22], [-3.0, 7.42, 52.12], [-5.17, 5.26, 50.07], [-2.46, 7.98, 49.98], [-1.49, 6.07, 48.99], [-3.25, 4.28, 48.44], [-2.39, 8.06, 46.72], [-4.14, 6.28, 46.17], [-3.18, 4.36, 45.19], [-0.48, 7.08, 45.1], [-2.64, 4.92, 43.04], [-1.02, 6.52, 42.95], [-1.99, 8.44, 41.97], [-4.56, 5.9, 41.41], [-1.09, 6.44, 39.7], [-3.65, 3.9, 39.14], [-4.62, 5.82, 38.16], [-3.0, 7.42, 38.07], [-5.17, 5.26, 36.02], [-2.46, 7.98, 35.92], [-1.46, 6.04, 35.02], [-3.27, 4.33, 34.42], [-2.31, 8.18, 32.98], [-4.09, 6.42, 32.33], [-3.18, 4.55, 31.45], [-0.49, 7.35, 31.24], [0.18, 1.98, 57.26], [1.68, 3.48, 56.58], [0.89, 5.56, 56.19], [-1.66, 3.02, 55.64], [1.82, 3.6, 53.69], [-0.74, 1.05, 53.19], [-1.74, 2.94, 52.22], [-0.12, 4.54, 52.12], [-2.28, 2.38, 50.07], [0.42, 5.1, 49.98], [1.39, 3.19, 48.99], [-0.37, 1.4, 48.44], [0.49, 5.18, 46.72], [-1.26, 3.4, 46.17], [-0.3, 1.48, 45.19], [2.4, 4.2, 45.1], [0.24, 2.04, 43.04], [1.86, 3.64, 42.95], [0.89, 5.56, 41.97], [-1.68, 3.02, 41.41], [1.79, 3.56, 39.7], [-0.77, 1.02, 39.14], [-1.74, 2.94, 38.16], [-0.12, 4.54, 38.07], [-2.28, 2.38, 36.02], [0.42, 5.1, 35.92], [1.4, 3.14, 34.84], [-0.41, 1.35, 34.45], [0.45, 5.41, 32.75], [-1.12, 3.78, 31.53], [0.05, 0.09, 30.01], [2.24, 4.25, 30.91], [-5.58, 7.74, 57.26], [-4.08, 9.24, 56.58], [-4.87, 11.32, 56.19], [-7.42, 8.78, 55.64], [-3.94, 9.36, 53.69], [-6.5, 6.81, 53.19], [-7.5, 8.7, 52.22], [-5.88, 10.3, 52.12], [-8.05, 8.14, 50.07], [-5.34, 10.86, 49.98], [-4.37, 8.95, 48.99], [-6.13, 7.16, 48.44], [-5.27, 10.94, 46.72], [-7.02, 9.16, 46.17], [-6.06, 7.24, 45.19], [-3.36, 9.96, 45.1], [-5.52, 7.8, 43.04], [-3.9, 9.4, 42.95], [-4.87, 11.32, 41.97], [-7.44, 8.78, 41.41], [-3.97, 9.32, 39.7], [-6.53, 6.78, 39.14], [-7.5, 8.7, 38.16], [-5.88, 10.3, 38.07], [-8.05, 8.14, 36.02], [-5.34, 10.86, 35.92], [-4.44, 8.96, 35.0], [-6.13, 7.17, 34.33], [-5.5, 10.89, 32.46], [-6.95, 8.88, 31.65], [-5.74, 7.14, 30.74], [-3.17, 9.83, 31.12]], "relaxed_positions_A": [[-4.31, 4.32, 6.74], [1.84, 4.32, 6.86], [-1.82, 4.32, 6.86], [-2.16, 6.48, 8.47], [2.16, 6.48, 8.47], [0.0, 2.15, 10.04], [-0.0, 6.49, 10.04], [0.0, 0.0, 11.56], [0.0, 4.32, 11.56], [2.16, 4.32, 13.09], [-2.16, 4.32, 13.09], [2.16, 2.16, 14.61], [2.16, 6.48, 14.61], [0.0, 2.16, 16.14], [0.0, 6.48, 16.14], [-4.32, 4.32, 17.67], [0.0, 4.32, 17.67], [2.16, 4.32, 19.2], [-2.16, 4.32, 19.2], [2.16, 2.16, 20.72], [-2.16, 2.16, 20.72], [0.0, 2.16, 22.25], [0.0, 6.48, 22.25], [-4.32, 4.32, 23.78], [0.0, 4.32, 23.78], [2.15, 4.36, 25.24], [-2.17, 4.32, 25.32], [-2.16, 6.48, 26.88], [2.07, 6.46, 26.83], [-0.03, 1.99, 28.27], [-0.03, 6.62, 28.42], [0.12, 4.24, 29.59], [-8.63, 8.64, 6.74], [-2.48, 8.64, 6.86], [-6.14, 8.64, 6.86], [2.16, 2.16, 8.47], [-2.16, 10.8, 8.47], [-4.32, 6.47, 10.04], [-4.32, 10.81, 10.04], [-4.32, 4.32, 11.56], [-4.32, 8.64, 11.56], [-2.16, 8.64, 13.09], [-6.48, 8.64, 13.09], [-2.16, 6.48, 14.61], [-2.16, 10.8, 14.61], [-4.32, 6.48, 16.14], [-4.32, 10.8, 16.14], [0.0, 0.0, 17.67], [-4.32, 8.64, 17.67], [-2.16, 8.64, 19.2], [-6.48, 8.64, 19.2], [-2.16, 6.48, 20.72], [-6.48, 6.48, 20.72], [-4.32, 6.48, 22.25], [-4.32, 10.8, 22.25], [0.0, 0.0, 23.78], [-4.32, 8.64, 23.78], [-2.19, 8.65, 25.33], [-6.47, 8.63, 25.31], [2.05, 2.22, 26.72], [-6.37, 6.49, 26.9], [-4.31, 6.02, 28.54], [-4.45, 11.0, 28.27], [-4.19, 8.58, 29.27], [-2.65, 4.89, 57.39], [-1.15, 6.39, 56.71], [-1.94, 8.48, 56.33], [-4.49, 5.93, 55.77], [-1.01, 6.51, 53.83], [-3.57, 3.97, 53.33], [-4.57, 5.85, 52.35], [-2.96, 7.45, 52.26], [-5.12, 5.29, 50.2], [-2.41, 8.01, 50.11], [-1.44, 6.1, 49.13], [-3.2, 4.31, 48.57], [-2.34, 8.09, 46.86], [-4.1, 6.31, 46.31], [-3.13, 4.39, 45.33], [-0.43, 7.11, 45.23], [-2.59, 4.95, 43.18], [-0.98, 6.55, 43.09], [-1.94, 8.47, 42.11], [-4.51, 5.94, 41.55], [-1.04, 6.47, 39.84], [-3.61, 3.94, 39.28], [-4.57, 5.85, 38.3], [-2.96, 7.45, 38.21], [-5.12, 5.29, 36.15], [-2.41, 8.01, 36.06], [-1.41, 6.09, 35.17], [-3.19, 4.38, 34.6], [-2.24, 8.16, 33.05], [-4.01, 6.42, 32.4], [-3.09, 4.49, 31.72], [-0.37, 7.26, 31.45], [0.23, 2.01, 57.39], [1.73, 3.51, 56.71], [0.94, 5.6, 56.33], [-1.61, 3.05, 55.77], [1.87, 3.63, 53.83], [-0.69, 1.09, 53.33], [-1.69, 2.97, 52.35], [-0.08, 4.57, 52.26], [-2.24, 2.41, 50.2], [0.47, 5.13, 50.11], [1.44, 3.22, 49.13], [-0.32, 1.43, 48.57], [0.54, 5.21, 46.86], [-1.22, 3.43, 46.31], [-0.25, 1.51, 45.33], [2.45, 4.23, 45.23], [0.29, 2.07, 43.18], [1.9, 3.67, 43.09], [0.94, 5.59, 42.11], [-1.63, 3.06, 41.55], [1.84, 3.59, 39.84], [-0.73, 1.06, 39.28], [-1.69, 2.97, 38.3], [-0.08, 4.57, 38.21], [-2.24, 2.41, 36.15], [0.47, 5.13, 36.06], [1.45, 3.21, 35.07], [-0.28, 1.44, 34.59], [0.65, 5.32, 32.85], [-1.03, 3.71, 31.72], [0.22, 0.06, 29.87], [2.16, 4.61, 30.78], [-5.53, 7.77, 57.39], [-4.03, 9.27, 56.71], [-4.82, 11.36, 56.33], [-7.37, 8.81, 55.77], [-3.89, 9.39, 53.83], [-6.45, 6.85, 53.33], [-7.45, 8.73, 52.35], [-5.84, 10.33, 52.26], [-8.0, 8.17, 50.2], [-5.29, 10.89, 50.11], [-4.32, 8.98, 49.13], [-6.08, 7.2, 48.57], [-5.22, 10.97, 46.86], [-6.98, 9.19, 46.31], [-6.01, 7.27, 45.33], [-3.31, 9.99, 45.23], [-5.47, 7.83, 43.18], [-3.86, 9.43, 43.09], [-4.82, 11.35, 42.11], [-7.39, 8.82, 41.55], [-3.92, 9.35, 39.84], [-6.49, 6.82, 39.28], [-7.45, 8.73, 38.3], [-5.84, 10.33, 38.21], [-8.0, 8.17, 36.15], [-5.29, 10.89, 36.06], [-4.35, 9.0, 35.12], [-6.06, 7.26, 34.48], [-5.09, 10.99, 31.48], [-6.8, 8.81, 31.44], [-5.56, 7.05, 30.69], [-2.74, 9.55, 30.89]], "largest_force_eV_per_A": 0.039}, "notes_on_the_results": {"warnings": ["GaSb's bare levels, and so the dipole, are those of its partly filled plane, and may be far from a real surface's. So may the line-up, where the crystals hardly bond.", "The joined cell has rearranged, moving an atom of Cu in BiCuS₂ by 2.1 Å, and another search could end elsewhere.", "Alone, the slab of GaSb has rearranged, moving an atom of Ga by 1.3 Å. Its bare levels are that slab's, and the work is measured against it.", "The comparison with measurements had no search of the whole zone, and took every spin–orbit shift from r²SCAN, so it doesn't test how the edges of BiCuS₂ are found here."], "why_null": "Values of other_endings, valence_offset_eV, conduction_offset_eV, interface_dipole_eV and alignment that aren't known to be sound are left out."}, "run_times": ["structure search with the learned potential PET-MAD and D3 (160 atoms): 296 s on 16 vCPUs (AMD EPYC).", "r²SCAN+rVV10 potentials and edges of a bulk crystal in our DFT code, 2 runs (2 to 16 atoms): 4 to 9 s each on 16 vCPUs (AMD EPYC).", "HSE06 band edges of a bulk crystal in our DFT code (2 atoms): 8 s on 16 vCPUs (AMD EPYC).", "HSE06 band edges of a bulk crystal in our DFT code (16 atoms): 8 s on 60 vCPUs (AMD EPYC).", "r²SCAN+rVV10 relaxation of a slab in our DFT code, 5 runs (64 to 160 atoms): 126 to 1,911 s each on 16 vCPUs (Intel Xeon).", "r²SCAN+rVV10 single point of a slab in our DFT code, 5 runs (64 to 160 atoms): 63 to 441 s each on 16 vCPUs (Intel Xeon).", "HSE06 band edges of GaSb, at listed points and over the zone, in our DFT code (2 atoms): 11 s on 16 vCPUs (AMD EPYC).", "HSE06 band edges of BiCuS₂, at listed points and over the zone, in our DFT code (16 atoms): 25 s on 16 vCPUs (AMD EPYC).", "HSE06 band edges of BiCuS₂ over the zone, without and with spin–orbit coupling, each started from r²SCAN, in our DFT code (16 atoms): 782 s on 16 vCPUs (Intel Xeon)."]}